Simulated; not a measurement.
{"property": "how strain changes a point defect's energies", "host": "polar orthorhombic HfO2", "formula": "HfO2", "defect": "Zr on a site of Hf", "symbol": "Zr_Hf", "method": "Plane-wave PAW DFT, in a supercell of 144 sites with one k-point away from Γ, Gaussian smearing of 0.01 eV and no symmetry, at 0 K and without vibrations, dispersion or spin–orbit coupling. Each charge starts from its own lowest site, structure and spin, which a search of many sites, rebonded shapes and random moves had found in r²SCAN and HSE06, without strain and with an older build. HSE06 relaxed the atoms to 0.005 eV/Å without strain, and to 0.01 at each strain of the series. DD-r²SCAN and r²SCAN each moved the atoms again, without strain. Each method has its own lattice and elastic constants, and its cutoff's middle is 510 eV in HSE06, 570 eV in DD-r²SCAN and 570 eV in r²SCAN. DD-r²SCAN is a dielectric-dependent global hybrid on r²SCAN, whose 21.2% of exact exchange is the inverse of r²SCAN's optical permittivity. Each relaxed cell was searched for lower electronic states, with an open shell's net spin held. A strained one starts from the unstrained structure and magnetic order, so another form may come lower under strain. Dipoles come from the stress less the perfect supercell's, averaged over the defect's own symmetry. Charged formation energies have Kumagai and Oba's correction, with r²SCAN's static permittivity and its slope in the strain. Their dipoles take the band edge's own slope, in place of the program's estimated offset.", "known_error": "Against measurements, and as a share of their mean size, HSE06 missed the volumes of 12 dopants in Si, Ge, GaAs and diamond by 20% on average, the pressure shifts of 16 levels in Si, Ge, GaAs and InP by 19%, and the traceless dipoles of 6 defects in Si and diamond by 26%, with every clear sign right. Most of those levels' shifts are largely the band's own. No other host was checked, and so no oxide or nitride.", "definitions": "Strain and stress are positive in tension. The conventional cell's a lies along x and its b in the plane of x and y, and tensors are listed as xx, yy, zz, yz, xz and xy. The elastic dipole is minus the formation energy's slope in the strain, with the atoms' chemical potentials fixed. The relaxation volume is that energy's slope in the pressure, where 1 Å³ is 6.24 meV/GPa. It's the crystal's change of volume at a fixed number of sites. An atom's listed neighbours are only its nearest, and may leave out bonds that are over about a tenth longer. A charged defect's values depend on where its electrons go, and have the Fermi level tied to the valence band's top unless they name the conduction band. Where a strain splits either edge, dipoles and slopes take its mean, while the series takes the highest valence state and the lowest conduction one. Under biaxial strain the crystal is a film on the named plane with a free face, and under uniaxial stress a bar along the named direction with free sides, both by linear elasticity. The values hold only for the printed form and its copies under the host's symmetry. Any form on an unlike site or along an unlike bond wasn't strained, though it can lie close in energy and have slopes of the other sign.", "notes": ["All the methods share a supercell and k-point that needn't have the host's symmetry. Where an unpaired electron has nearly equal orbitals to choose from, that can pick one or turn the dipole."], "host_crystal": {"space_group": "Pca2_1", "a_b_c_Å": {"HSE06": [5.245, 5.034, 5.061], "DD-r²SCAN": [5.226, 5.017, 5.043], "r²SCAN": [5.246, 5.03, 5.059]}, "volume_per_atom_Å3": {"HSE06": 11.14, "DD-r²SCAN": 11.02, "r²SCAN": 11.12}, "bulk_modulus_GPa": {"HSE06": 222, "DD-r²SCAN": 235, "r²SCAN": 223}, "elastic_constants_in_HSE06_GPa": {"C11": 384, "C12": 146, "C13": 108, "C22": 425, "C23": 134, "C33": 416, "C44": 100, "C55": 93, "C66": 137}, "band_gap_eV": {"HSE06": 6.09, "DD-r²SCAN": 6.9, "r²SCAN": 4.94}, "gap_under_pressure_meV_per_GPa": {"HSE06": 8.8, "DD-r²SCAN": 11.3, "r²SCAN": 11.1}, "dipole_to_add_per_unit_charge_for_the_conduction_band_in_HSE06_eV": [-0.1, 2.9, 3.4, 0.0, 0.0, 0.0]}, "states": [{"charge": 0, "net_spin_μB": 0, "structure_in_HSE06": {"point_group_within_0.1_Å": "1", "in_words": "One Zr has 7 O at 2.03 to 2.26 Å, and lies on a site of Hf, which in the perfect crystal has 7 neighbours at a mean 2.15 Å.", "nearest_atoms_Å": ["Zr 0.00 0.00 0.00", "O -0.87 1.69 -0.72", "O -1.38 -1.00 1.27", "O 1.05 -1.37 -1.27", "O 1.76 0.99 -0.72", "O 0.55 0.99 1.82", "O -1.58 -1.00 -1.27", "O 1.25 -1.37 1.27"]}, "Bader_charges_and_volumes_in_HSE06": "Zr +2.74 e and 9.7 Å³; the perfect host's Hf +2.78 e and 9.7 Å³; the perfect host's O -1.39 e and 11.9 Å³", "elastic_dipole_eV": {"HSE06": [0.5, 0.6, 0.5, -0.1, 0.1, 0.0], "DD-r²SCAN": [0.9, 1.0, 0.9, -0.2, 0.1, 0.0], "r²SCAN": [1.0, 1.2, 1.1, -0.2, 0.1, 0.0]}, "relaxation_volume_Å3": {"HSE06": 0.4, "DD-r²SCAN": 0.6, "r²SCAN": 0.8}, "slopes_of_the_formation_energy": {"meV_per_%_of_biaxial_strain": {"(0 0 1)": {"HSE06": -8, "DD-r²SCAN": -13, "r²SCAN": -16}}, "meV_per_%_of_strain_under_uniaxial_stress": {"[1 0 0]": {"HSE06": -3, "DD-r²SCAN": -4, "r²SCAN": -5}}}}, {"charge": -1, "net_spin_μB": 1, "structure_in_HSE06": {"point_group_within_0.04_Å": "1", "in_words": "One Zr has 7 O at 2.10 to 2.29 Å, and lies on a site of Hf, which in the perfect crystal has 7 neighbours at a mean 2.15 Å. The largest moments, in μB, are 0.49 on Zr.", "nearest_atoms_Å": ["Zr 0.00 0.00 0.00", "O -0.92 1.75 -0.69", "O 1.77 1.03 -0.67", "O -1.45 -0.98 1.31", "O 1.12 -1.50 -1.19", "O 0.55 1.05 1.89", "O 1.22 -1.35 1.33", "O -1.63 -1.01 -1.24"]}, "Bader_charges_and_volumes_in_HSE06": "Zr +2.38 e and 11.3 Å³", "elastic_dipole_eV": {"HSE06": [1.7, 7.3, 5.4, -0.9, 1.3, -0.1], "DD-r²SCAN": [2.9, 8.4, 6.2, -0.8, 1.4, 0.0], "r²SCAN": [2.1, 7.5, 6.1, -1.1, 1.2, -0.2]}, "relaxation_volume_Å3": {"HSE06": 3.3, "DD-r²SCAN": 3.9, "r²SCAN": 3.7}, "relaxation_volume_with_the_Fermi_level_at_the_conduction_band_Å3": {"HSE06": 1.9, "DD-r²SCAN": 2.0, "r²SCAN": 1.9}, "slopes_of_the_formation_energy": {"meV_per_%_of_biaxial_strain": {"(0 0 1)": {"HSE06": -58, "DD-r²SCAN": -75, "r²SCAN": -60}}, "meV_per_%_of_strain_under_uniaxial_stress": {"[1 0 0]": {"HSE06": 14, "DD-r²SCAN": 8, "r²SCAN": 12}}}}], "levels": [{"transition": "(0/-1)", "above_the_valence_band_eV": {"HSE06": 5.67, "DD-r²SCAN": 6.15, "r²SCAN": 4.81}, "growth_of_its_distance_from_the_valence_band_meV_per_GPa": {"HSE06": 18, "DD-r²SCAN": 20, "r²SCAN": 18}, "growth_of_its_distance_from_the_conduction_band_meV_per_GPa": {"HSE06": -9, "DD-r²SCAN": -9, "r²SCAN": -7}}], "agreement_of_the_methods": "Each of the defect's volumes and slopes has 3 methods. Of the 8 that aren't close to zero, they agree on every sign, and their range is a median 24% of the largest size. They agree on the order of the charges' volumes.", "series_in_HSE06": {"hydrostatic_pressure": {"volume_change_%": [-1.5, 0.0, 1.5], "pressure_GPa": [3.48, 0.0, -3.15], "band_gap_eV": [6.121, 6.085, 6.062], "charge_0": {"change_in_formation_energy_meV": [9, 0, -9], "mean_distance_from_Zr_to_its_7_nearest_O_Å": [2.146, 2.156, 2.166]}, "charge_-1": {"change_in_formation_energy_meV": [73, 0, -63], "mean_distance_from_Zr_to_its_7_nearest_O_Å": [2.191, 2.204, 2.217]}, "(0/-1)_above_the_valence_band_eV": [5.732, 5.669, 5.615]}, "biaxial_strain_on_(0 0 1)": {"strain_%": [-2.0, -1.0, 0.0, 1.0, 2.0], "stress_GPa": [-10.51, -5.04, 0.0, 4.52, 8.34], "volume_change_per_unit_strain": 1.42, "band_gap_eV": [6.093, 6.098, 6.085, 6.081, 6.102], "rise_of_the_valence_top_beyond_its_mean_slope_meV": [17, -2, 0, -3, -18], "charge_0": {"change_in_formation_energy_meV": [17, 9, 0, -9, -17], "mean_distance_from_Zr_to_its_7_nearest_O_Å": [2.136, 2.146, 2.156, 2.166, 2.177]}, "charge_-1": {"change_in_formation_energy_meV": [93, 59, 0, -55, -96], "mean_distance_from_Zr_to_its_7_nearest_O_Å": [2.178, 2.191, 2.204, 2.217, 2.23]}, "(0/-1)_above_the_valence_band_eV": [5.744, 5.719, 5.669, 5.622, 5.59]}, "uniaxial_stress_along_[1 0 0]": {"strain_%": [-1.0, 0.0, 1.0], "stress_GPa": [-3.36, 0.0, 3.11], "volume_change_per_unit_strain": 0.54, "band_gap_eV": [6.071, 6.085, 6.102], "charge_0": {"change_in_formation_energy_meV": [3, 0, -3], "mean_distance_from_Zr_to_its_7_nearest_O_Å": [2.152, 2.156, 2.16]}, "charge_-1": {"change_in_formation_energy_meV": [-14, 0, 14], "mean_distance_from_Zr_to_its_7_nearest_O_Å": [2.199, 2.204, 2.21]}, "(0/-1)_above_the_valence_band_eV": [5.652, 5.669, 5.685]}}, "run_times": ["HSE06 relaxation and search for lower states of the perfect supercell, in the DFT code (144 atoms): 43 s on one H200.", "HSE06 relaxation and search for lower states, in the DFT code, 2 runs (144 atoms): 43 to 55 s each on one H200.", "HSE06 relaxations and searches for lower states under strain of the perfect supercell, in the DFT code, 3 runs (144 atoms): 71 to 142 s each on one H200.", "HSE06 relaxations and searches for lower states under strain, in the DFT code, 2 runs (144 atoms): 251 to 350 s each on one H200.", "DD-r²SCAN relaxation and search for lower states of the perfect supercell, in the DFT code (144 atoms): 57 s on one H100.", "DD-r²SCAN relaxation and search for lower states, in the DFT code, 2 runs (144 atoms): 62 to 72 s each on one H200.", "r²SCAN relaxation and search for lower states of the perfect supercell, in the DFT code (144 atoms): 171 s on 16 vCPUs (AMD EPYC).", "r²SCAN relaxation and search for lower states, in the DFT code, 2 runs (144 atoms): 236 to 252 s each on 16 vCPUs (AMD EPYC)."]}